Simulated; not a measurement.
{"property": "local vibrational modes of a defect", "host": "rutile SnO₂", "formula": "SnO2", "defect": "C on a site of O", "symbol": "C_O", "charge": "-1", "space_group_of_the_host": "P4_2/mnm", "series": ["Local modes of an atom on a site of O in rutile SnO₂", "Local modes of C_O in rutile SnO₂, by charge", "Local modes of C_O(-1) across hosts"], "method": "Every value is calculated by DFT, and not measured, in the plane-wave PAW program VASP 6.6.1, and is in the meta-GGA r²SCAN unless it's under another method's name. The cell has 72 sites, on the lattice of r²SCAN in our DFT code, with one mean-value k-point, a cutoff of 500 eV and the PAW files C_GW_new, O_GW_new and Sn_d. Its charge has a uniform background, and its forces no correction for that. Each run began with a rough one in PBEsol, from neutral atoms, whose mismatch in charge can set off a BRMIX warning there. The form and spin that it starts from were the lowest at this charge in HSE06, in a search of many sites, shapes and spins in our DFT code, on an earlier build, in which this charge is stable for some Fermi levels. That leaves out states whose carrier spreads into the host's bands. Such a search misses a lower form in about 4% of cases. r²SCAN relaxed that start, and moved the light atom (C#1) by ±0.02 Å along three axes. The other force constants began as the perfect supercell's in r²SCAN, with guessed springs for new bonds. Those that a local mode needs were then calculated, by further moves along it, until at least 95% of it lay along calculated moves. That analysis is by our own code. To compare methods, the screened hybrid HSE06 and the GGAs PBEsol and RPBE were each set to relax the defect in that cell, and to move it there along the highest of those modes, up to three (only the highest of a degenerate set), allowing for a small change in their shape. All keep that one lattice. Each method's own would change its values. There is no dispersion term, spin–orbit coupling, temperature or zero-point expansion of the lattice.", "lab_check": "For modes of heavier atoms, r²SCAN passed a check against 45 measured lines in semiconductors, with none in an oxide. It found no mode for one. Its harmonic values of the rest were 2.0% off on average and 9% at worst, and its changes between defects in one host were 8% off, with the right sign in 269 of the 270 that were over 3%. HSE06 was about 2% off, and PBEsol and RPBE 3 to 4% too low. Over both H and heavier atoms, 45 isotope shifts were 4.6% off. Most of the measured lines were read in abstracts, reviews and tables, and no mode in a gap of the host's bands was among them.", "known_error": "In 95 defects in oxides, nitrides and other crystals with wide gaps, a cell of about twice this size changed local modes by 0.5% on average and 2.6% at most, but for one that relaxed otherwise. A 2×2×2 k-mesh changed those of about 120 defects by 0.2% on average and 3% at most. Harder PAW files at 950 eV changed 115 defects' modes by 0.5% on average and 7% at most. Moving every atom changed three defects' by at most 0.2%. A mode near a band's edge can count as local in one cell and not in another, and one can be missed if it's weakly localised, above all in a gap, or if it lies mostly on a displaced neighbour. Under 1,000 cm⁻¹ HSE06's values, which come from its forces, are now and then rough. ", "definitions": "A local mode here lies outside the perfect crystal's phonon bands (over 1% above their top, or in a gap and 2.5% clear of them), and has at least 30% of its kinetic energy on the light atoms and their neighbours. The defect's other atoms may have modes of their own, which are given apart, and only where they were calculated and lie over 2% above the bands. The point group is that of the atoms within about 3 Å of the defect, to 0.05 Å. Modes that it makes degenerate are given as one, at their mean, since the cell's shape and its k-points can split them, and can lower the point group too. Wavenumbers are harmonic unless they're called anharmonic, and are for each element's commonest isotope. Whether a mode shows in infrared absorption or Raman scattering isn't calculated. A light atom's force constants and own wavenumbers are with every other atom held, along its three principal axes, and aren't lines of a spectrum. Its quartiles are those of the wavenumbers among which its kinetic energy along that axis is shared once all atoms move. Inside the host's bands these are rough, since they rest mostly on the perfect crystal's force constants, and are no sharp lines. A small v is a vacancy.", "notes": ["The perfect host's force constants were calculated with the PAW file Sn_d_GW in place of Sn_d."], "structure_in_r²SCAN": {"shape": "One C lies on a 3-fold site of O, with 3 Sn at 2.06 to 2.08 Å.", "point_group": "C2v", "atoms_Å": {"C#1": "0.000 0.000 0.000", "Sn#2": "-1.465 -1.445 0.003", "Sn#3": "0.934 0.952 -1.594", "Sn#4": "0.932 0.953 1.597"}, "largest_force_left_eV/Å": 0.005}, "electrons_in_r²SCAN": {"net_spin_μB": 1, "moments_in_the_atoms'_spheres_μB": {"C#1": 0.49}, "least_gap_within_one_spin_at_the_k_point_eV": 2.0, "energies_of_other_net_spins_above_it_unrelaxed_eV": {"3 μB": 2.5}}, "top_of_the_host's_phonon_bands_in_r²SCAN": "774 cm⁻¹, from the force constants of a perfect cell of 120 sites. Those lack the long-range field of the longest longitudinal optical waves, which may lie higher, or in a gap. Without that field a gap among the optical bands can also close, and a mode in it then isn't listed.", "local_modes": [{"r²SCAN_wavenumber_cm⁻¹": 908, "degeneracy": 1, "lies": "17% above the host's phonon bands", "motion": "It mainly stretches Sn#2–C#1.", "shares_of_its_kinetic_energy": {"C#1": 0.9, "Sn#2": 0.02}, "moves_for_a_longest_of_1": {"C#1": "0.71 0.71 -0.01"}, "changes_of_bonds_with_those_moves": {"C#1–Sn#2": 1.05, "C#1–Sn#3": -0.68, "C#1–Sn#4": -0.66}, "direction_of_C#1's_move": "89° from the c axis", "isotopes_in_r²SCAN": [{"change": "¹³C in place of ¹²C at C#1", "wavenumber_cm⁻¹": 876, "shift_cm⁻¹": -31.8}], "by_method_cm⁻¹": {"r²SCAN": 908, "HSE06": 907, "PBEsol": 881, "RPBE": 903}, "methods'_range_as_%_of_their_mean": 3.0}], "light_atoms_in_r²SCAN": [{"atom": "C#1", "neighbours_Å": {"Sn#2": 2.058, "Sn#3": 2.078, "Sn#4": 2.08}, "principal_axes": [{"axis": "0.71 0.71 -0.01", "force_constant_eV/Å²": 33.9, "own_wavenumber_cm⁻¹": 877, "quartiles_cm⁻¹": [910, 910, 910]}, {"axis": "-0.01 -0.01 -1.00", "force_constant_eV/Å²": 21.3, "own_wavenumber_cm⁻¹": 695, "quartiles_cm⁻¹": [700, 730, 730]}, {"axis": "0.71 -0.71 0.00", "force_constant_eV/Å²": 4.62, "own_wavenumber_cm⁻¹": 324, "quartiles_cm⁻¹": [260, 310, 360]}]}], "bonds_by_method_Å": {"mean from C#1 to Sn#2, Sn#3 and Sn#4": {"r²SCAN": 2.072, "HSE06": 2.071, "PBEsol": 2.07, "RPBE": 2.067}}, "host_crystal": {"primitive_cell_Å": ["0.0000 0.0000 3.2007", "4.7596 0.0000 0.0000", "0.0000 4.7596 0.0000"], "supercell_matrices": {"72 sites": [[-3, 0, 0], [1, -2, 0], [0, 1, 2]]}}, "run_times": ["r²SCAN relaxation, force constants and local modes, in VASP, in the small cell (72 atoms): 3,239 s on 16 vCPUs (Intel Xeon).", "HSE06 relaxation and displacements, in VASP, in the small cell (72 atoms): 3,126 s on 32 vCPUs (AMD EPYC).", "PBEsol relaxation and displacements, in VASP, in the small cell (72 atoms): 783 s on 16 vCPUs (AMD EPYC).", "RPBE relaxation and displacements, in VASP, in the small cell (72 atoms): 926 s on 16 vCPUs (AMD EPYC).", "r²SCAN single point at another spin, in VASP, in the small cell (72 atoms): 171 s on 16 vCPUs (AMD EPYC)."]}